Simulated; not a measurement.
{"material": "Immm Li₂PdO₂(011) on Ibam SiSe₂(100)", "family": "junctions of semiconductors and insulators", "design": {"substrate": "SiSe2", "film": "Li2PdO2", "fit": 1}, "method": "One abrupt interface between two stoichiometric slabs in vacuum, at 0 K, with the film strained to the substrate. Indices are on the axes of each space group's standard setting. Each crystal was relaxed beforehand in r²SCAN+rVV10 in VASP. The learned potential PET-MAD ranked its faces and endings, and with D3 chose the arrangement, and but for magnetic metals and some other magnets set the film's thinning and inner displacements and each slab's far face, which DFT holds as they are. r²SCAN+rVV10 in our DFT code (PAW, 480 eV, dipole correction) relaxed up to 6 Å on each side of the interface, and the same atoms of each slab alone, for up to three pairs of endings. The values are those of the pair with the highest work of separation less the cost of its two cuts, which is the potential's less what the bare slabs gain in DFT. Band edges are those of the unstrained bulk crystals in HSE06, plus any spin–orbit shift from r²SCAN in VASP, lined up by the atoms' potentials in each slab's middle, and followed to the interface along any field there.", "check_against_measurements": {"summary": "The valence offsets were compared with published measurements on 103 pairs, whatever face was measured, and the conduction offsets on 40, many of them derived from measured gaps. They were 0.91 and 0.93 eV off (root mean square). Half of the valence offsets were within 0.38 eV, but 19 missed by over 1 eV, and the worst by 3.9 eV. Sorted afterwards, those with a face that is said to be made neutral by a partly filled plane, or with a warning of a field, did no better than predicting no change, and those with a gap of over 6 eV were about 1.2 eV off. The work and the dipole are unchecked. About a fifth of the library was added after this comparison: most of its magnets, ordered alloys and semimetals, every crystal of over 24 atoms, and those with Pr, Nd or a noble gas.", "properties": {"valence offset": {"bar": "missed, with a mean error in a change of 0.92 eV, against a bar of 0.35 and 1.76 for predicting no change", "least_change_taken_as_resolved": "0.95 eV"}, "conduction offset": {"bar": "missed, with a mean error in a change of 0.70 eV, against a bar of 0.35 and 1.42 for predicting no change", "least_change_taken_as_resolved": "0.95 eV"}}}, "known_limit": "Our DFT code often warns that a k-mesh, which is shifted off Γ, lacks the crystal's symmetry. For 107 bulk crystals with that warning, the HSE06 gaps were within 0.1 eV of VASP's. Its effect on the slabs is untested.", "warnings": ["Nothing tests how far the two crystals would react in time, or whether this interface could be grown. Other faces, endings or oxygen contents can give very different values."], "substrate": {"formula": "SiSe2", "space_group": "Ibam", "lattice_lengths_A": [6.008, 9.642, 5.851], "face": "(100)", "cells_in_the_ending": 1, "outer_planes_before_relaxing": "Se₂, Si₂ at 1.3 Å, Se₂ at 2.6 Å", "on_the_relaxed_bare_face": "each element's outermost atom lies at a depth of 0.0 Å for Se and 1.3 Å for Si", "hse06_gap_eV": 2.66, "r2scan_rvv10_gap_without_spin_orbit_coupling_eV": 2.04, "spin_orbit_coupling_included": true, "bare_ionisation_energy_eV": 6.21, "bare_electron_affinity_eV": 3.55}, "film": {"formula": "Li2PdO2", "space_group": "Immm", "lattice_lengths_A": [2.988, 3.732, 9.159], "face": "(011)", "cells_in_the_ending": 1, "outer_planes_before_relaxing": "Li, O at 0.5 Å, Pd at 1.0 Å, O at 1.6 Å", "on_the_relaxed_bare_face": "each element's outermost atom lies at a depth of 0.0 Å for Li, 0.4 Å for O and 0.9 Å for Pd", "note": "The lattice lengths are the unstrained crystal's, and the bare levels the strained film's.", "hse06_gap_eV": 3.25, "r2scan_rvv10_gap_without_spin_orbit_coupling_eV": 1.61, "spin_orbit_coupling_included": true, "bare_ionisation_energy_eV": 5.09, "bare_electron_affinity_eV": 1.84}, "fit": "4 cells of Li₂PdO₂(011) on 1 of SiSe₂(100), with [100] along [001], in 56.4 Å² and 176 atoms; the film is strained by −2.1% and −2.5% in the plane and +2.3% along its normal", "values": {"valence_offset_eV": 1.0, "conduction_offset_eV": 1.59, "work_of_separation_J_per_m2": 0.25, "shortest_distance_across_A": 2.66, "interface_dipole_eV": -0.12, "alignment": "staggered (type II), with the lower conduction edge in SiSe₂ and the higher valence edge in Li₂PdO₂"}, "standard_errors": {}, "definitions": {"valence_offset_eV": "The film's valence edge less the substrate's.", "conduction_offset_eV": "The film's conduction edge less the substrate's.", "work_of_separation_J_per_m2": "The energy to part the interface into two relaxed slabs, with the film still strained.", "shortest_distance_across_A": "The shortest distance between an atom of the substrate and one of the film.", "interface_dipole_eV": "How far joining raises the film's levels against the substrate's, from where a common vacuum level puts them."}, "search": ["the learned potential PET-MAD, with D3's dispersion, relaxed 32 placings, and has a work of separation of 0.36 J/m² for this one", "SiSe₂ ends, before relaxing and in one cell of its face, in Se₂, Si₂ at 1.3 Å, Se₂ at 2.6 Å", "Li₂PdO₂ ends, before relaxing and in one cell of its face, in Li, O at 0.5 Å, Pd at 1.0 Å, O at 1.6 Å"], "other_endings": [], "bonding": "shortest distance across 2.66 Å (Li–Se, the film's atom first); contacts within 1.17 times their covalent radii and 0.7 Å of both atoms' shortest: Li–Se 3.5 per nm² at 2.66–2.73 Å", "structure": {"cell_A": [[5.851, 0.0, 0.0], [0.0, 9.642, 0.0], [0.0, 0.0, 57.6]], "symbols": "Se Se Si Si Se Se Se Se Si Si Se Se Se Se Si Si Se Se Se Se Si Si Se Se Se Se Si Si Se Se Se Se Si Si Se Se Li O Pd O Li Li O Pd O Li Li O Pd O Li Li O Pd O Li Li O Pd O Li Li O Pd O Li Li O Pd O Li Li O Pd O Li Li O Pd O Li Li O Pd O Li Li O Pd O Li Li O Pd O Li Li O Pd O Li Li O Pd O Li Li O Pd O Li Li O Pd O Li Li O Pd O Li Li O Pd O Li Li O Pd O Li Li O Pd O Li Li O Pd O Li Li O Pd O Li Li O Pd O Li Li O Pd O Li Li O Pd O Li Li O Pd O Li Li O Pd O Li Li O Pd O Li", "substrate_atoms": 36, "positions_from_the_learned_potential_A": [[0.01, 3.61, 7.26], [2.93, 6.03, 7.28], [4.4, 4.81, 8.53], [1.47, 4.81, 8.53], [0.01, 6.03, 9.79], [2.94, 3.58, 9.78], [2.92, 8.45, 10.33], [5.85, 1.19, 10.33], [1.46, 0.0, 11.61], [4.39, 9.64, 11.61], [2.93, 1.2, 12.89], [0.0, 8.45, 12.89], [0.0, 3.62, 13.33], [2.93, 6.02, 13.33], [4.39, 4.82, 14.61], [1.46, 4.82, 14.61], [0.0, 6.02, 15.89], [2.93, 3.62, 15.89], [2.93, 8.45, 16.33], [0.0, 1.2, 16.33], [1.46, 0.0, 17.61], [4.39, 0.0, 17.61], [2.93, 1.2, 18.9], [0.0, 8.45, 18.9], [0.0, 3.62, 19.34], [2.93, 6.02, 19.34], [4.39, 4.82, 20.61], [1.46, 4.82, 20.61], [5.85, 6.0, 21.9], [2.92, 3.64, 21.91], [2.89, 8.5, 22.32], [5.81, 1.35, 22.47], [1.42, 0.03, 23.61], [4.35, 0.03, 23.61], [2.88, 1.19, 24.97], [5.81, 8.38, 24.82], [4.35, 7.81, 50.34], [2.89, 8.93, 49.98], [4.35, 0.57, 49.41], [2.89, 1.85, 48.82], [2.89, 7.92, 48.33], [2.89, 1.6, 46.92], [2.89, 7.68, 46.45], [4.35, 8.95, 45.88], [2.88, 0.59, 45.31], [4.35, 1.82, 44.83], [2.88, 0.26, 43.4], [4.35, 1.5, 42.92], [4.35, 7.59, 42.35], [2.88, 8.85, 41.77], [4.35, 0.44, 41.29], [2.88, 8.53, 39.87], [4.35, 0.12, 39.38], [2.88, 1.39, 38.81], [2.88, 7.48, 38.24], [4.35, 8.71, 37.76], [2.88, 7.16, 36.33], [4.35, 8.39, 35.85], [2.88, 0.02, 35.28], [4.35, 1.29, 34.7], [4.35, 7.34, 34.22], [4.35, 0.97, 32.8], [4.35, 7.02, 32.31], [2.88, 8.29, 31.74], [4.35, 9.57, 31.18], [2.88, 1.18, 30.69], [4.35, 9.35, 29.29], [2.88, 0.94, 28.79], [5.81, 7.01, 28.26], [4.34, 8.28, 27.73], [2.88, 9.41, 27.24], [2.89, 2.99, 50.34], [1.43, 4.11, 49.98], [2.89, 5.39, 49.41], [1.42, 6.67, 48.82], [1.42, 3.1, 48.33], [1.43, 6.43, 46.92], [1.42, 2.86, 46.45], [2.88, 4.13, 45.88], [1.42, 5.41, 45.31], [2.88, 6.64, 44.83], [1.42, 5.09, 43.4], [2.88, 6.32, 42.92], [2.88, 2.76, 42.35], [1.42, 4.03, 41.77], [2.88, 5.26, 41.29], [1.42, 3.71, 39.87], [2.88, 4.94, 39.38], [1.42, 6.21, 38.81], [1.42, 2.66, 38.24], [2.88, 3.89, 37.76], [1.42, 2.34, 36.33], [2.88, 3.57, 35.85], [1.42, 4.84, 35.28], [2.88, 6.11, 34.7], [2.88, 2.52, 34.22], [2.88, 5.79, 32.8], [2.88, 2.2, 32.31], [1.42, 3.47, 31.75], [2.88, 4.74, 31.18], [1.42, 5.99, 30.7], [2.88, 4.48, 29.29], [1.42, 5.72, 28.81], [4.34, 2.21, 28.2], [2.88, 3.49, 27.63], [1.42, 4.61, 27.26], [1.43, 7.81, 50.34], [5.81, 8.93, 49.98], [1.42, 0.57, 49.41], [5.81, 1.85, 48.82], [5.81, 7.92, 48.33], [5.81, 1.6, 46.92], [5.81, 7.68, 46.45], [1.42, 8.95, 45.88], [5.81, 0.59, 45.31], [1.42, 1.82, 44.83], [5.81, 0.26, 43.4], [1.42, 1.5, 42.92], [1.42, 7.59, 42.35], [5.81, 8.85, 41.77], [1.42, 0.44, 41.29], [5.81, 8.53, 39.87], [1.42, 0.12, 39.38], [5.81, 1.39, 38.81], [5.81, 7.48, 38.24], [1.42, 8.71, 37.76], [5.81, 7.16, 36.33], [1.42, 8.39, 35.85], [5.81, 0.02, 35.28], [1.42, 1.29, 34.7], [1.42, 7.34, 34.22], [1.42, 0.97, 32.8], [1.42, 7.02, 32.31], [5.81, 8.29, 31.74], [1.42, 9.57, 31.18], [5.81, 1.18, 30.69], [1.43, 9.35, 29.29], [5.81, 0.94, 28.78], [2.88, 7.01, 28.27], [1.42, 8.28, 27.73], [5.81, 9.4, 27.26], [5.82, 2.99, 50.34], [4.35, 4.11, 49.98], [5.81, 5.39, 49.41], [4.35, 6.67, 48.82], [4.35, 3.1, 48.33], [4.35, 6.43, 46.92], [4.35, 2.86, 46.45], [5.81, 4.13, 45.88], [4.35, 5.41, 45.31], [5.81, 6.64, 44.83], [4.35, 5.09, 43.4], [5.81, 6.32, 42.92], [5.81, 2.76, 42.35], [4.35, 4.03, 41.77], [5.81, 5.26, 41.29], [4.35, 3.71, 39.87], [5.81, 4.94, 39.38], [4.35, 6.21, 38.81], [4.35, 2.66, 38.24], [5.81, 3.89, 37.76], [4.35, 2.34, 36.33], [5.81, 3.57, 35.85], [4.35, 4.84, 35.28], [5.81, 6.11, 34.7], [5.81, 2.52, 34.22], [5.81, 5.79, 32.8], [5.81, 2.2, 32.31], [4.35, 3.47, 31.75], [5.81, 4.74, 31.18], [4.35, 5.99, 30.7], [5.81, 4.48, 29.29], [4.35, 5.72, 28.81], [1.42, 2.21, 28.2], [5.81, 3.49, 27.62], [4.35, 4.62, 27.26]], "relaxed_positions_A": [[0.01, 3.61, 7.26], [2.93, 6.03, 7.28], [4.4, 4.81, 8.53], [1.47, 4.81, 8.53], [0.01, 6.03, 9.79], [2.94, 3.58, 9.78], [2.92, 8.45, 10.33], [5.85, 1.19, 10.33], [1.46, 0.0, 11.61], [4.39, 9.64, 11.61], [2.93, 1.2, 12.89], [0.0, 8.45, 12.89], [0.0, 3.62, 13.33], [2.93, 6.02, 13.33], [4.39, 4.82, 14.61], [1.46, 4.82, 14.61], [0.0, 6.02, 15.89], [2.93, 3.62, 15.89], [2.93, 8.45, 16.33], [0.0, 1.2, 16.33], [1.46, 0.0, 17.61], [4.39, 0.0, 17.61], [2.93, 1.2, 18.9], [0.0, 8.45, 18.9], [0.0, 3.62, 19.34], [2.93, 6.02, 19.34], [4.39, 4.82, 20.62], [1.46, 4.82, 20.62], [5.85, 6.02, 21.9], [2.92, 3.64, 21.91], [2.89, 8.51, 22.33], [5.82, 1.34, 22.45], [1.43, 0.05, 23.63], [4.35, 0.05, 23.63], [2.89, 1.22, 24.96], [5.81, 8.41, 24.83], [4.35, 7.82, 50.36], [2.89, 8.94, 49.99], [4.35, 0.58, 49.43], [2.89, 1.86, 48.84], [2.89, 7.93, 48.35], [2.89, 1.61, 46.94], [2.88, 7.69, 46.47], [4.35, 8.96, 45.9], [2.88, 0.59, 45.33], [4.35, 1.82, 44.84], [2.88, 0.27, 43.42], [4.35, 1.5, 42.94], [4.35, 7.59, 42.36], [2.88, 8.86, 41.79], [4.35, 0.45, 41.31], [2.88, 8.54, 39.88], [4.35, 0.13, 39.4], [2.88, 1.4, 38.83], [2.88, 7.49, 38.25], [4.35, 8.72, 37.77], [2.88, 7.17, 36.35], [4.35, 8.4, 35.86], [2.88, 0.03, 35.29], [4.35, 1.3, 34.72], [4.35, 7.35, 34.24], [4.35, 0.98, 32.81], [4.35, 7.03, 32.33], [2.88, 8.3, 31.76], [4.35, 9.58, 31.19], [2.88, 1.19, 30.7], [4.34, 9.32, 29.3], [2.88, 0.92, 28.79], [5.81, 6.99, 28.23], [4.34, 8.28, 27.69], [2.88, 9.4, 27.27], [2.89, 3.0, 50.36], [1.42, 4.12, 49.99], [2.89, 5.4, 49.43], [1.42, 6.68, 48.84], [1.42, 3.11, 48.35], [1.42, 6.43, 46.94], [1.42, 2.87, 46.47], [2.88, 4.14, 45.9], [1.42, 5.41, 45.33], [2.88, 6.64, 44.84], [1.42, 5.09, 43.42], [2.88, 6.32, 42.94], [2.88, 2.77, 42.36], [1.42, 4.04, 41.79], [2.88, 5.27, 41.31], [1.42, 3.72, 39.88], [2.88, 4.95, 39.4], [1.42, 6.22, 38.83], [1.42, 2.67, 38.25], [2.88, 3.9, 37.77], [1.42, 2.35, 36.35], [2.88, 3.58, 35.86], [1.42, 4.85, 35.29], [2.88, 6.12, 34.72], [2.88, 2.53, 34.24], [2.88, 5.8, 32.81], [2.88, 2.21, 32.33], [1.42, 3.48, 31.76], [2.88, 4.75, 31.18], [1.42, 6.0, 30.7], [2.88, 4.47, 29.29], [1.42, 5.71, 28.8], [4.35, 2.19, 28.18], [2.88, 3.47, 27.61], [1.42, 4.6, 27.25], [1.43, 7.82, 50.36], [5.81, 8.94, 49.99], [1.42, 0.58, 49.43], [5.81, 1.86, 48.84], [5.81, 7.93, 48.35], [5.81, 1.61, 46.94], [5.81, 7.69, 46.47], [1.42, 8.96, 45.9], [5.81, 0.59, 45.33], [1.42, 1.82, 44.84], [5.81, 0.27, 43.42], [1.42, 1.5, 42.94], [1.42, 7.59, 42.36], [5.81, 8.86, 41.79], [1.42, 0.45, 41.31], [5.81, 8.54, 39.88], [1.42, 0.13, 39.4], [5.81, 1.4, 38.83], [5.81, 7.49, 38.25], [1.42, 8.72, 37.77], [5.81, 7.17, 36.35], [1.42, 8.4, 35.86], [5.81, 0.03, 35.29], [1.42, 1.3, 34.72], [1.42, 7.35, 34.24], [1.42, 0.98, 32.81], [1.42, 7.03, 32.33], [5.81, 8.3, 31.76], [1.42, 9.58, 31.19], [5.81, 1.19, 30.7], [1.43, 9.32, 29.3], [5.81, 0.93, 28.8], [2.88, 6.99, 28.23], [1.42, 8.28, 27.69], [5.81, 9.41, 27.3], [5.82, 3.0, 50.36], [4.35, 4.12, 49.99], [5.81, 5.4, 49.43], [4.35, 6.68, 48.84], [4.35, 3.11, 48.35], [4.35, 6.43, 46.94], [4.35, 2.87, 46.47], [5.81, 4.14, 45.9], [4.35, 5.41, 45.33], [5.81, 6.64, 44.84], [4.35, 5.09, 43.42], [5.81, 6.32, 42.94], [5.81, 2.77, 42.36], [4.35, 4.04, 41.79], [5.81, 5.27, 41.31], [4.35, 3.72, 39.88], [5.81, 4.95, 39.4], [4.35, 6.22, 38.83], [4.35, 2.67, 38.25], [5.81, 3.9, 37.77], [4.35, 2.35, 36.35], [5.81, 3.58, 35.86], [4.35, 4.85, 35.29], [5.81, 6.12, 34.72], [5.81, 2.53, 34.24], [5.81, 5.8, 32.81], [5.81, 2.21, 32.33], [4.35, 3.48, 31.76], [5.81, 4.75, 31.18], [4.35, 6.0, 30.7], [5.81, 4.47, 29.29], [4.35, 5.71, 28.8], [1.42, 2.19, 28.18], [5.81, 3.47, 27.61], [4.35, 4.6, 27.25]], "largest_force_eV_per_A": 0.031}, "run_times": ["structure search with the learned potential PET-MAD and D3 (176 atoms): 279 s on 16 vCPUs (AMD EPYC).", "r²SCAN+rVV10 potentials and edges of a bulk crystal in our DFT code, 2 runs (5 to 6 atoms): 6 to 11 s each on 16 vCPUs (AMD EPYC, Intel Xeon).", "HSE06 band edges of a bulk crystal in our DFT code, 2 runs (5 to 6 atoms): 6 to 11 s each on 16 vCPUs (AMD EPYC).", "r²SCAN+rVV10 relaxation of a slab in our DFT code, 3 runs (36 to 176 atoms): 46 to 521 s each on 16 vCPUs (Intel Xeon).", "r²SCAN+rVV10 single point of a slab in our DFT code, 3 runs (36 to 176 atoms): 41 to 132 s each on 16 vCPUs (Intel Xeon)."]}